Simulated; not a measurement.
{"series": "Pairs of a vacancy of C with a defect on a site of Si in 3C-SiC, at the charge +1", "what_changes": "the partner", "about": "These values are gathered from the members' own records, and the series may have further members that aren't given here. A pair of members is compared in the methods that have both. The methods disagree on it if two put it in opposite orders, each by more than any stated margin, and it's otherwise too close to tell if one is within that margin. Signs are counted likewise. A percentage is null where the mean size is within the margin. Agreement between methods doesn't show that they're right.", "quantities": [{"quantity": "the relaxation volume with the Fermi level tied to the conduction band's edge, in Å³", "methods_and_checks": ["Plane-wave PAW DFT, from supercells' stresses, with each method on its own lattice. Against measurements, and as a share of their mean size, HSE06 missed the volumes of 12 dopants in Si, Ge, GaAs and diamond by 20% on average, the pressure shifts of 16 levels in Si, Ge, GaAs and InP by 19%, and the traceless dipoles of 6 defects in Si and diamond by 26%, with every clear sign right. Most of those levels' shifts are largely the band's own. No other host was checked, and so no oxide or nitride."], "members": [{"member": "Al on a site of Si", "HSE06": 1.1, "DD-r²SCAN": 1.4, "r²SCAN": 1.3}, {"member": "B on a site of Si", "HSE06": -7.3, "DD-r²SCAN": -7.0, "r²SCAN": -7.0}, {"member": "P on a site of Si", "HSE06": -2.8, "DD-r²SCAN": -2.4, "r²SCAN": -2.3}, {"member": "a vacancy of Si", "HSE06": -0.1, "DD-r²SCAN": 0.2, "r²SCAN": 0.0}], "agreement": {"margin": 0.7, "all methods": {"on_each_member's_sign": {"agree": 3, "disagree": 0, "too_close_to_tell": 1}, "on_each_pair's_order": {"agree": 6, "disagree": 0}}, "DD-r²SCAN against HSE06": {"on_each_member's_sign": {"agree": 3, "disagree": 0, "too_close_to_tell": 1}, "on_each_pair's_order": {"agree": 6, "disagree": 0}, "mean_difference": 0.325, "mean_absolute_difference_as_percent_of_the_mean_size": 11.5, "mean_absolute_difference_in_changes_between_members_as_percent_of_their_mean_size": 1.1}, "r²SCAN against HSE06": {"on_each_member's_sign": {"agree": 3, "disagree": 0, "too_close_to_tell": 1}, "on_each_pair's_order": {"agree": 6, "disagree": 0}, "mean_difference": 0.275, "mean_absolute_difference_as_percent_of_the_mean_size": 9.7, "mean_absolute_difference_in_changes_between_members_as_percent_of_their_mean_size": 4.7}}}]}